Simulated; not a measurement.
{"series": "Wet etching by HF₂⁻, with 3 further water molecules: Si–SiH₃, with H or F on the centre", "what_changes": "the number of F groups on the centre", "about": "These values are gathered from the members' own records, and the series may have further members that aren't given here. A pair of members is compared in the methods that have both. The methods disagree on it if two put it in opposite orders, each by more than any stated margin, and it's otherwise too close to tell if one is within that margin. Signs are counted likewise. A percentage is null where the mean size is within the margin. Agreement between methods doesn't show that they're right.", "quantities": [{"quantity": "the free-energy barrier at 25 °C, in kJ/mol, as the largest rise from the separate reactants, their complex or an intermediate", "methods_and_checks": ["Each cluster is a free molecule, whose name gives the bond that breaks after a dash, or as atoms 1 and 2 of its SMILES, and one step's rate isn't a film's etch rate. The functionals' values are def2-TZVPD single points by PySCF 2.15.1, in SMD water unless another continuum is named, on B3LYP-D4's structures, which a learned potential proposed, and with B3LYP-D4's vibrations. Any CCSD(T) is Psi4 1.11's DLPNO, with MP2's correction to the basis limit and ωB97M-V's solvation. The separate reactants are the cluster alone, and the etchant with its waters, each at 1 mol/L but for water, which is pure. Every method's barrier is along the path whose top is the lowest found by ωB97M-V, though it may start from a minimum beside that path, and every method's highest free energy is on that same path, which needn't be the lowest by the other methods. These calculations missed their check against measurements. ωB97M-V's barriers are 13 kJ/mol (17%) off on average for molecules in water, and order 49 of 53 clearly different pairs rightly, but its differences are about as far off as the measured ones are large. Against films' etch rates it's 27 kJ/mol (30%) off for Si, Ge and their compounds, and 44 (54%) too low for metals' oxides. It orders only 24 of 35 clear pairs of films rightly, and wrongly makes nitride faster than silica in dilute HF, and Ge slower than Si in H₂O₂."], "members": [{"member": "SiH₃–SiH₃", "note": "Associative.", "ωB97M-V": 98.6, "PBE0-D3(BJ)": 106.8, "r²SCAN-D4": 99.5, "LC-ωPBE-D3(BJ)": 122.9, "CCSD(T)": 115.2, "ωB97M-V in C-PCM": 97.6}, {"member": "SiH₂F–SiH₃", "note": "Associative.", "ωB97M-V": 75.6, "PBE0-D3(BJ)": 77.0, "r²SCAN-D4": 71.7, "LC-ωPBE-D3(BJ)": 95.4, "CCSD(T)": 86.0, "ωB97M-V in C-PCM": 70.1}, {"member": "SiHF₂–SiH₃", "note": "Associative. Its record lists a doubt.", "ωB97M-V": 63.8, "PBE0-D3(BJ)": 71.5, "r²SCAN-D4": 56.1, "LC-ωPBE-D3(BJ)": 89.9, "CCSD(T)": 82.8, "ωB97M-V in C-PCM": 69.2}, {"member": "SiF₃–SiH₃", "note": "Associative.", "ωB97M-V": 58.4, "PBE0-D3(BJ)": 63.3, "r²SCAN-D4": 52.2, "LC-ωPBE-D3(BJ)": 77.1, "CCSD(T)": 69.9, "ωB97M-V in C-PCM": 64.1}], "agreement": {"margin": 4.0, "all methods": {"on_each_member's_sign": {"agree": 4, "disagree": 0}, "on_each_pair's_order": {"agree": 4, "disagree": 0, "too_close_to_tell": 2}}, "PBE0-D3(BJ) against ωB97M-V": {"on_each_member's_sign": {"agree": 4, "disagree": 0}, "on_each_pair's_order": {"agree": 6, "disagree": 0}, "mean_difference": 5.55, "mean_absolute_difference_as_percent_of_the_mean_size": 7.5, "mean_absolute_difference_in_changes_between_members_as_percent_of_their_mean_size": 17.5}, "r²SCAN-D4 against ωB97M-V": {"on_each_member's_sign": {"agree": 4, "disagree": 0}, "on_each_pair's_order": {"agree": 5, "disagree": 0, "too_close_to_tell": 1}, "mean_difference": -4.22, "mean_absolute_difference_as_percent_of_the_mean_size": 6.3, "mean_absolute_difference_in_changes_between_members_as_percent_of_their_mean_size": 21.2}, "LC-ωPBE-D3(BJ) against ωB97M-V": {"on_each_member's_sign": {"agree": 4, "disagree": 0}, "on_each_pair's_order": {"agree": 6, "disagree": 0}, "mean_difference": 22.2, "mean_absolute_difference_as_percent_of_the_mean_size": 30.0, "mean_absolute_difference_in_changes_between_members_as_percent_of_their_mean_size": 20.2}, "CCSD(T) against ωB97M-V": {"on_each_member's_sign": {"agree": 4, "disagree": 0}, "on_each_pair's_order": {"agree": 5, "disagree": 0, "too_close_to_tell": 1}, "mean_difference": 14.4, "mean_absolute_difference_as_percent_of_the_mean_size": 19.4, "mean_absolute_difference_in_changes_between_members_as_percent_of_their_mean_size": 23.3}, "ωB97M-V in C-PCM against ωB97M-V": {"on_each_member's_sign": {"agree": 4, "disagree": 0}, "on_each_pair's_order": {"agree": 5, "disagree": 0, "too_close_to_tell": 1}, "mean_difference": 1.15, "mean_absolute_difference_as_percent_of_the_mean_size": 5.9, "mean_absolute_difference_in_changes_between_members_as_percent_of_their_mean_size": 30.2}}}, {"quantity": "the path's highest free energy above the separate reactants at 25 °C, in kJ/mol", "methods_and_checks": ["Each cluster is a free molecule, whose name gives the bond that breaks after a dash, or as atoms 1 and 2 of its SMILES, and one step's rate isn't a film's etch rate. The functionals' values are def2-TZVPD single points by PySCF 2.15.1, in SMD water unless another continuum is named, on B3LYP-D4's structures, which a learned potential proposed, and with B3LYP-D4's vibrations. Any CCSD(T) is Psi4 1.11's DLPNO, with MP2's correction to the basis limit and ωB97M-V's solvation. The separate reactants are the cluster alone, and the etchant with its waters, each at 1 mol/L but for water, which is pure. Every method's barrier is along the path whose top is the lowest found by ωB97M-V, though it may start from a minimum beside that path, and every method's highest free energy is on that same path, which needn't be the lowest by the other methods. These calculations missed their check against measurements. ωB97M-V's barriers are 13 kJ/mol (17%) off on average for molecules in water, and order 49 of 53 clearly different pairs rightly, but its differences are about as far off as the measured ones are large. Against films' etch rates it's 27 kJ/mol (30%) off for Si, Ge and their compounds, and 44 (54%) too low for metals' oxides. It orders only 24 of 35 clear pairs of films rightly, and wrongly makes nitride faster than silica in dilute HF, and Ge slower than Si in H₂O₂."], "members": [{"member": "SiH₃–SiH₃", "ωB97M-V": 98.6, "PBE0-D3(BJ)": 106.8, "r²SCAN-D4": 99.5, "LC-ωPBE-D3(BJ)": 122.9, "CCSD(T)": 115.2, "ωB97M-V in C-PCM": 97.6}, {"member": "SiH₂F–SiH₃", "ωB97M-V": 75.6, "PBE0-D3(BJ)": 77.0, "r²SCAN-D4": 71.7, "LC-ωPBE-D3(BJ)": 95.4, "CCSD(T)": 86.0, "ωB97M-V in C-PCM": 70.1}, {"member": "SiHF₂–SiH₃", "ωB97M-V": 63.8, "PBE0-D3(BJ)": 71.5, "r²SCAN-D4": 53.4, "LC-ωPBE-D3(BJ)": 89.9, "CCSD(T)": 82.8, "ωB97M-V in C-PCM": 69.2}, {"member": "SiF₃–SiH₃", "ωB97M-V": 53.0, "PBE0-D3(BJ)": 60.3, "r²SCAN-D4": 39.6, "LC-ωPBE-D3(BJ)": 77.1, "CCSD(T)": 69.9, "ωB97M-V in C-PCM": 57.6}], "agreement": {"margin": 4.0, "all methods": {"on_each_member's_sign": {"agree": 4, "disagree": 0}, "on_each_pair's_order": {"agree": 5, "disagree": 0, "too_close_to_tell": 1}}, "PBE0-D3(BJ) against ωB97M-V": {"on_each_member's_sign": {"agree": 4, "disagree": 0}, "on_each_pair's_order": {"agree": 6, "disagree": 0}, "mean_difference": 6.15, "mean_absolute_difference_as_percent_of_the_mean_size": 8.5, "mean_absolute_difference_in_changes_between_members_as_percent_of_their_mean_size": 14.0}, "r²SCAN-D4 against ωB97M-V": {"on_each_member's_sign": {"agree": 4, "disagree": 0}, "on_each_pair's_order": {"agree": 6, "disagree": 0}, "mean_difference": -6.7, "mean_absolute_difference_as_percent_of_the_mean_size": 9.8, "mean_absolute_difference_in_changes_between_members_as_percent_of_their_mean_size": 33.2}, "LC-ωPBE-D3(BJ) against ωB97M-V": {"on_each_member's_sign": {"agree": 4, "disagree": 0}, "on_each_pair's_order": {"agree": 6, "disagree": 0}, "mean_difference": 23.6, "mean_absolute_difference_as_percent_of_the_mean_size": 32.4, "mean_absolute_difference_in_changes_between_members_as_percent_of_their_mean_size": 12.9}, "CCSD(T) against ωB97M-V": {"on_each_member's_sign": {"agree": 4, "disagree": 0}, "on_each_pair's_order": {"agree": 5, "disagree": 0, "too_close_to_tell": 1}, "mean_difference": 15.7, "mean_absolute_difference_as_percent_of_the_mean_size": 21.6, "mean_absolute_difference_in_changes_between_members_as_percent_of_their_mean_size": 17.6}, "ωB97M-V in C-PCM against ωB97M-V": {"on_each_member's_sign": {"agree": 4, "disagree": 0}, "on_each_pair's_order": {"agree": 5, "disagree": 0, "too_close_to_tell": 1}, "mean_difference": 0.875, "mean_absolute_difference_as_percent_of_the_mean_size": 5.7, "mean_absolute_difference_in_changes_between_members_as_percent_of_their_mean_size": 25.8}}}]}